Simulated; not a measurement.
{"material": "P4₂/nmc HfO₂(100) on P6₃mc AlN(11-20)", "family": "junctions of semiconductors and insulators", "design": {"substrate": "AlN", "film": "HfO2 P4_2/nmc", "fit": 1}, "method": "One abrupt interface between two stoichiometric slabs in vacuum, at 0 K, with the film strained to the substrate. Indices are on the axes of each space group's standard setting. Each crystal was relaxed beforehand in r²SCAN+rVV10 in VASP. The learned potential PET-MAD ranked its faces and endings, and with D3 chose the arrangement, and but for magnetic metals and some other magnets set the film's thinning and inner displacements and each slab's far face, which DFT holds as they are. r²SCAN+rVV10 in our DFT code (PAW, 480 eV, dipole correction) relaxed up to 6 Å on each side of the interface, and the same atoms of each slab alone, for up to three pairs of endings. The values are those of the pair with the highest work of separation less the cost of its two cuts, which is the potential's less what the bare slabs gain in DFT. Band edges are those of the unstrained bulk crystals in HSE06, plus any spin–orbit shift from r²SCAN in VASP, lined up by the atoms' potentials in each slab's middle, and followed to the interface along any field there.", "check_against_measurements": {"summary": "The valence offsets were compared with published measurements on 103 pairs, whatever face was measured, and the conduction offsets on 40, many of them derived from measured gaps. They were 0.91 and 0.93 eV off (root mean square). Half of the valence offsets were within 0.38 eV, but 19 missed by over 1 eV, and the worst by 3.9 eV. Sorted afterwards, those with a face that is said to be made neutral by a partly filled plane, or with a warning of a field, did no better than predicting no change, and those with a gap of over 6 eV were about 1.2 eV off. The work and the dipole are unchecked. About a fifth of the library was added after this comparison: most of its magnets, ordered alloys and semimetals, every crystal of over 24 atoms, and those with Pr, Nd or a noble gas.", "properties": {"valence offset": {"bar": "missed, with a mean error in a change of 0.92 eV, against a bar of 0.35 and 1.76 for predicting no change", "least_change_taken_as_resolved": "0.95 eV"}, "conduction offset": {"bar": "missed, with a mean error in a change of 0.70 eV, against a bar of 0.35 and 1.42 for predicting no change", "least_change_taken_as_resolved": "0.95 eV"}}}, "warnings": ["Nothing tests how far the two crystals would react in time, or whether this interface could be grown. Other faces, endings or oxygen contents can give very different values."], "caution": "Some of these results are doubtful; see the notes after them.", "substrate": {"formula": "AlN", "space_group": "P6_3mc", "lattice_lengths_A": [3.102, 3.102, 4.972], "face": "(11-20)", "cells_in_the_ending": 1, "outer_planes_before_relaxing": "Al₂N₂, Al₂N₂ at 1.6 Å", "on_the_relaxed_bare_face": "each element's outermost atom lies at a depth of 0.0 Å for N and 0.2 Å for Al", "hse06_gap_eV": 5.64, "r2scan_rvv10_gap_without_spin_orbit_coupling_eV": 4.88, "spin_orbit_coupling_included": false, "bare_ionisation_energy_eV": 6.84, "bare_electron_affinity_eV": 1.2}, "film": {"formula": "HfO2", "space_group": "P4_2/nmc", "lattice_lengths_A": [3.564, 3.564, 5.152], "face": "(100)", "cells_in_the_ending": 1, "outer_planes_before_relaxing": "HfO₂, HfO₂ at 1.8 Å", "on_the_relaxed_bare_face": "each element's outermost atom lies at a depth of 0.0 Å for O and 0.3 Å for Hf", "note": "The lattice lengths are the unstrained crystal's, and the bare levels the strained film's.", "hse06_gap_eV": 6.3, "r2scan_rvv10_gap_without_spin_orbit_coupling_eV": 5.16, "spin_orbit_coupling_included": true, "bare_ionisation_energy_eV": 6.86, "bare_electron_affinity_eV": 0.55}, "fit": "3 cells of HfO₂(100) on 2 of AlN(11-20), with [001] along [0001], in 53.4 Å² and 195 atoms; the film is strained by +0.5% and −3.5% in the plane and +0.6% along its normal", "values": {"valence_offset_eV": -1.63, "conduction_offset_eV": -0.97, "work_of_separation_J_per_m2": 2.14, "shortest_distance_across_A": 1.79, "interface_dipole_eV": -1.62, "alignment": "staggered (type II), with the lower conduction edge in HfO₂ and the higher valence edge in AlN"}, "standard_errors": {}, "definitions": {"valence_offset_eV": "The film's valence edge less the substrate's.", "conduction_offset_eV": "The film's conduction edge less the substrate's.", "work_of_separation_J_per_m2": "The energy to part the interface into two relaxed slabs, with the film still strained.", "shortest_distance_across_A": "The shortest distance between an atom of the substrate and one of the film.", "interface_dipole_eV": "How far joining raises the film's levels against the substrate's, from where a common vacuum level puts them."}, "search": ["the learned potential PET-MAD, with D3's dispersion, relaxed 32 placings, and has a work of separation of 2.19 J/m² for this one", "AlN ends, before relaxing and in one cell of its face, in Al₂N₂, Al₂N₂ at 1.6 Å", "HfO₂ ends, before relaxing and in one cell of its face, in HfO₂, HfO₂ at 1.8 Å"], "other_endings": [], "bonding": "shortest distance across 1.79 Å (O–Al, the film's atom first); contacts within 1.17 times their covalent radii and 0.7 Å of both atoms' shortest: O–Al 7.5 per nm² at 1.79–1.85 Å, Hf–N 5.6 per nm² at 2.23–2.31 Å", "structure": {"cell_A": [[4.972, 0.0, 0.0], [0.0, 10.744, 0.0], [0.0, 0.0, 50.4]], "symbols": "Al Al N N Al Al N N Al Al N N Al Al N N Al Al N N Al Al N N Al Al N N Al Al N N Al Al N N Al Al N N Al Al N N Al Al N N Al Al N N Al Al N N Al Al N N Al Al N N Al Al N N Al Al N N Al Al N N Al Al N N Al Al N N Al Al N N Al Al N N Al Al N N Hf O O Hf O O Hf O O Hf O O Hf O O Hf O O Hf O O Hf O O Hf O O Hf O O Hf O O Hf O O Hf O O Hf O O Hf O O Hf O O Hf O O Hf O O Hf O O Hf O O Hf O O Hf O O Hf O O Hf O O Hf O O Hf O O Hf O O Hf O O Hf O O Hf O O Hf O O Hf O O Hf O O", "substrate_atoms": 96, "positions_from_the_learned_potential_A": [[4.87, 0.73, 6.8], [2.38, 4.64, 6.79], [3.11, 0.9, 6.62], [0.62, 4.48, 6.63], [0.0, 3.57, 8.11], [2.49, 1.8, 8.11], [3.08, 3.58, 8.14], [0.59, 1.79, 8.14], [4.96, 0.89, 9.72], [2.48, 4.48, 9.72], [3.06, 0.91, 9.7], [0.58, 4.47, 9.7], [4.96, 3.58, 11.25], [2.48, 1.79, 11.25], [3.07, 3.58, 11.25], [0.58, 1.79, 11.25], [4.96, 0.9, 12.8], [2.48, 4.48, 12.8], [3.07, 0.9, 12.8], [0.58, 4.48, 12.8], [4.96, 3.58, 14.35], [2.48, 1.79, 14.35], [3.07, 3.58, 14.35], [0.58, 1.79, 14.35], [4.96, 0.9, 15.9], [2.48, 4.48, 15.9], [3.07, 0.9, 15.9], [0.58, 4.48, 15.9], [4.96, 3.58, 17.45], [2.48, 1.79, 17.45], [3.07, 3.58, 17.45], [0.58, 1.79, 17.45], [4.97, 0.89, 19.02], [2.47, 4.48, 18.99], [3.07, 0.89, 18.98], [0.58, 4.48, 18.99], [4.96, 3.56, 20.53], [2.49, 1.8, 20.51], [3.06, 3.59, 20.51], [0.59, 1.76, 20.57], [0.03, 0.89, 22.21], [2.45, 4.49, 22.08], [3.11, 0.86, 22.01], [0.57, 4.48, 22.04], [4.83, 3.61, 23.55], [2.54, 1.85, 23.42], [3.02, 3.56, 23.51], [0.67, 1.93, 23.64], [4.87, 6.11, 6.8], [2.38, 10.01, 6.79], [3.11, 6.27, 6.62], [0.62, 9.85, 6.63], [0.0, 8.94, 8.11], [2.49, 7.18, 8.11], [3.08, 8.95, 8.14], [0.59, 7.16, 8.14], [4.96, 6.26, 9.72], [2.48, 9.85, 9.72], [3.06, 6.28, 9.7], [0.58, 9.84, 9.7], [4.96, 8.95, 11.25], [2.48, 7.17, 11.25], [3.07, 8.95, 11.25], [0.58, 7.16, 11.25], [4.96, 6.27, 12.8], [2.48, 9.85, 12.8], [3.07, 6.27, 12.8], [0.58, 9.85, 12.8], [4.96, 8.95, 14.35], [2.48, 7.16, 14.35], [3.07, 8.95, 14.35], [0.58, 7.16, 14.35], [4.96, 6.27, 15.9], [2.48, 9.85, 15.9], [3.07, 6.27, 15.9], [0.58, 9.85, 15.9], [4.96, 8.95, 17.45], [2.48, 7.16, 17.45], [3.07, 8.95, 17.45], [0.58, 7.16, 17.45], [4.96, 6.27, 19.01], [2.48, 9.85, 19.01], [3.07, 6.27, 18.99], [0.58, 9.84, 19.03], [4.97, 8.96, 20.61], [2.48, 7.17, 20.53], [3.06, 8.96, 20.56], [0.59, 7.17, 20.55], [0.01, 6.23, 22.1], [2.47, 9.87, 22.1], [3.1, 6.3, 22.07], [0.56, 9.79, 22.28], [4.84, 8.66, 23.79], [2.5, 7.3, 23.52], [3.0, 9.09, 23.7], [0.68, 6.96, 23.67], [1.28, 9.75, 43.47], [0.16, 0.8, 43.78], [2.55, 0.8, 43.72], [3.8, 0.8, 42.12], [4.96, 9.75, 41.91], [2.49, 9.75, 41.89], [1.56, 9.75, 39.99], [0.59, 0.8, 40.0], [3.07, 0.8, 40.12], [4.08, 0.8, 38.28], [0.15, 9.75, 38.29], [2.63, 9.75, 38.28], [1.6, 9.75, 36.49], [0.56, 0.79, 36.49], [3.04, 0.79, 36.49], [4.08, 0.8, 34.7], [0.15, 9.75, 34.7], [2.63, 9.75, 34.7], [1.6, 9.75, 32.91], [0.56, 0.79, 32.91], [3.04, 0.79, 32.91], [4.08, 0.8, 31.11], [0.15, 9.75, 31.11], [2.63, 9.75, 31.11], [1.58, 9.74, 29.33], [0.49, 0.93, 29.29], [2.97, 0.62, 29.35], [4.18, 0.82, 27.62], [0.02, 9.72, 28.0], [2.71, 9.69, 27.17], [1.93, 10.04, 25.41], [0.58, 0.67, 26.13], [2.87, 1.12, 25.08], [1.28, 2.59, 43.47], [0.16, 4.38, 43.78], [2.55, 4.38, 43.72], [3.8, 4.38, 42.12], [4.96, 2.59, 41.91], [2.49, 2.59, 41.89], [1.56, 2.59, 39.99], [0.59, 4.38, 40.0], [3.07, 4.38, 40.12], [4.08, 4.38, 38.28], [0.15, 2.59, 38.29], [2.63, 2.59, 38.28], [1.6, 2.58, 36.49], [0.56, 4.37, 36.49], [3.04, 4.37, 36.49], [4.08, 4.38, 34.7], [0.15, 2.59, 34.7], [2.63, 2.59, 34.7], [1.6, 2.58, 32.91], [0.56, 4.37, 32.91], [3.04, 4.37, 32.91], [4.08, 4.38, 31.11], [0.15, 2.59, 31.11], [2.63, 2.59, 31.11], [1.6, 2.64, 29.31], [0.53, 4.43, 29.32], [3.02, 4.34, 29.25], [3.93, 4.43, 27.43], [0.14, 2.76, 27.46], [2.63, 2.28, 27.53], [1.41, 2.54, 25.77], [0.22, 4.24, 25.22], [2.48, 4.32, 26.14], [1.28, 6.17, 43.47], [0.16, 7.96, 43.78], [2.55, 7.96, 43.72], [3.8, 7.96, 42.12], [4.96, 6.17, 41.91], [2.49, 6.17, 41.89], [1.56, 6.17, 39.99], [0.59, 7.96, 40.0], [3.07, 7.96, 40.12], [4.08, 7.96, 38.28], [0.15, 6.17, 38.29], [2.63, 6.17, 38.28], [1.6, 6.17, 36.49], [0.56, 7.96, 36.49], [3.04, 7.95, 36.49], [4.08, 7.96, 34.7], [0.15, 6.17, 34.7], [2.63, 6.17, 34.7], [1.6, 6.17, 32.91], [0.56, 7.96, 32.91], [3.04, 7.95, 32.91], [4.08, 7.96, 31.11], [0.15, 6.17, 31.11], [2.63, 6.17, 31.11], [1.6, 6.16, 29.36], [0.46, 7.8, 29.25], [2.99, 8.13, 29.3], [4.07, 7.99, 27.5], [0.08, 6.15, 27.22], [2.57, 6.39, 27.59], [1.39, 5.97, 25.66], [0.34, 8.78, 25.54], [3.04, 6.93, 25.18]], "relaxed_positions_A": [[4.87, 0.73, 6.8], [2.38, 4.64, 6.79], [3.11, 0.9, 6.62], [0.62, 4.48, 6.63], [0.0, 3.57, 8.11], [2.49, 1.8, 8.11], [3.08, 3.58, 8.14], [0.59, 1.79, 8.14], [4.96, 0.89, 9.72], [2.48, 4.48, 9.72], [3.06, 0.91, 9.7], [0.58, 4.47, 9.7], [4.96, 3.58, 11.25], [2.48, 1.79, 11.25], [3.07, 3.58, 11.25], [0.58, 1.79, 11.25], [4.96, 0.9, 12.8], [2.48, 4.48, 12.8], [3.07, 0.9, 12.8], [0.58, 4.48, 12.8], [4.96, 3.58, 14.35], [2.48, 1.79, 14.35], [3.07, 3.58, 14.35], [0.58, 1.79, 14.35], [4.96, 0.9, 15.9], [2.48, 4.48, 15.9], [3.07, 0.9, 15.9], [0.58, 4.48, 15.9], [4.96, 3.58, 17.45], [2.48, 1.79, 17.45], [3.07, 3.58, 17.45], [0.58, 1.79, 17.45], [4.97, 0.89, 19.02], [2.47, 4.48, 18.99], [3.07, 0.89, 18.99], [0.58, 4.48, 19.0], [4.95, 3.56, 20.54], [2.48, 1.8, 20.51], [3.06, 3.59, 20.52], [0.58, 1.75, 20.58], [0.02, 0.89, 22.22], [2.44, 4.49, 22.09], [3.11, 0.86, 22.02], [0.56, 4.47, 22.06], [4.8, 3.62, 23.57], [2.52, 1.86, 23.42], [3.0, 3.57, 23.55], [0.66, 1.93, 23.67], [4.87, 6.11, 6.8], [2.38, 10.01, 6.79], [3.11, 6.27, 6.62], [0.62, 9.85, 6.63], [0.0, 8.94, 8.11], [2.49, 7.18, 8.11], [3.08, 8.95, 8.14], [0.59, 7.16, 8.14], [4.96, 6.26, 9.72], [2.48, 9.85, 9.72], [3.06, 6.28, 9.7], [0.58, 9.84, 9.7], [4.96, 8.95, 11.25], [2.48, 7.17, 11.25], [3.07, 8.95, 11.25], [0.58, 7.16, 11.25], [4.96, 6.27, 12.8], [2.48, 9.85, 12.8], [3.07, 6.27, 12.8], [0.58, 9.85, 12.8], [4.96, 8.95, 14.35], [2.48, 7.16, 14.35], [3.07, 8.95, 14.35], [0.58, 7.16, 14.35], [4.96, 6.27, 15.9], [2.48, 9.85, 15.9], [3.07, 6.27, 15.9], [0.58, 9.85, 15.9], [4.96, 8.95, 17.45], [2.48, 7.16, 17.45], [3.07, 8.95, 17.45], [0.58, 7.16, 17.45], [4.97, 6.27, 19.01], [2.48, 9.85, 19.01], [3.07, 6.27, 19.0], [0.58, 9.84, 19.04], [4.96, 8.96, 20.62], [2.48, 7.17, 20.54], [3.06, 8.96, 20.57], [0.59, 7.17, 20.57], [0.01, 6.23, 22.1], [2.47, 9.87, 22.11], [3.1, 6.3, 22.08], [0.56, 9.79, 22.3], [4.84, 8.66, 23.8], [2.5, 7.3, 23.53], [3.0, 9.09, 23.71], [0.68, 6.95, 23.68], [1.28, 9.75, 43.47], [0.16, 0.8, 43.77], [2.55, 0.8, 43.71], [3.8, 0.8, 42.12], [4.96, 9.75, 41.9], [2.49, 9.75, 41.89], [1.56, 9.75, 39.99], [0.59, 0.8, 40.0], [3.07, 0.8, 40.12], [4.08, 0.8, 38.28], [0.15, 9.75, 38.28], [2.63, 9.75, 38.28], [1.6, 9.75, 36.49], [0.56, 0.8, 36.49], [3.05, 0.79, 36.49], [4.08, 0.8, 34.7], [0.15, 9.75, 34.7], [2.63, 9.75, 34.69], [1.6, 9.75, 32.9], [0.56, 0.8, 32.9], [3.05, 0.79, 32.9], [4.08, 0.8, 31.11], [0.15, 9.75, 31.11], [2.63, 9.75, 31.11], [1.59, 9.74, 29.31], [0.51, 0.93, 29.3], [2.99, 0.63, 29.35], [4.19, 0.83, 27.62], [0.02, 9.72, 28.01], [2.71, 9.68, 27.17], [1.94, 10.04, 25.42], [0.58, 0.66, 26.14], [2.86, 1.11, 25.07], [1.28, 2.59, 43.47], [0.16, 4.38, 43.77], [2.55, 4.38, 43.71], [3.8, 4.38, 42.12], [4.96, 2.59, 41.9], [2.49, 2.59, 41.89], [1.56, 2.59, 39.99], [0.59, 4.38, 40.0], [3.07, 4.38, 40.12], [4.08, 4.38, 38.28], [0.15, 2.59, 38.28], [2.63, 2.59, 38.28], [1.6, 2.59, 36.49], [0.56, 4.38, 36.49], [3.05, 4.37, 36.49], [4.08, 4.38, 34.7], [0.15, 2.59, 34.7], [2.63, 2.59, 34.69], [1.6, 2.59, 32.9], [0.56, 4.38, 32.9], [3.05, 4.37, 32.9], [4.08, 4.38, 31.11], [0.15, 2.59, 31.11], [2.63, 2.59, 31.11], [1.6, 2.65, 29.28], [0.55, 4.44, 29.33], [3.04, 4.34, 29.24], [3.94, 4.46, 27.41], [0.15, 2.77, 27.48], [2.63, 2.26, 27.52], [1.4, 2.54, 25.76], [0.19, 4.25, 25.25], [2.44, 4.32, 26.17], [1.28, 6.17, 43.47], [0.16, 7.96, 43.77], [2.55, 7.96, 43.71], [3.8, 7.96, 42.12], [4.96, 6.17, 41.9], [2.49, 6.17, 41.89], [1.56, 6.17, 39.99], [0.59, 7.96, 40.0], [3.07, 7.96, 40.12], [4.08, 7.96, 38.28], [0.15, 6.17, 38.28], [2.63, 6.17, 38.28], [1.6, 6.17, 36.49], [0.56, 7.96, 36.49], [3.05, 7.95, 36.49], [4.08, 7.96, 34.7], [0.15, 6.17, 34.7], [2.63, 6.17, 34.69], [1.6, 6.17, 32.9], [0.56, 7.96, 32.9], [3.05, 7.95, 32.9], [4.08, 7.96, 31.11], [0.15, 6.17, 31.11], [2.63, 6.17, 31.11], [1.62, 6.16, 29.34], [0.48, 7.81, 29.27], [3.0, 8.13, 29.3], [4.09, 8.0, 27.49], [0.13, 6.17, 27.24], [2.62, 6.38, 27.6], [1.38, 5.97, 25.65], [0.34, 8.78, 25.57], [3.04, 6.93, 25.19]], "largest_force_eV_per_A": 0.046}, "notes_on_the_results": {"warnings": ["The crystals have begun to react or mix, and the values include that. These atoms have lost at least half of their shortest bonds to their own crystal, and are bonded to the other: 1 O of HfO₂ (from Hf to Al)."]}, "run_times": ["structure search with the learned potential PET-MAD and D3 (195 atoms): 854 s on 16 vCPUs (AMD EPYC).", "r²SCAN+rVV10 potentials and edges of a bulk crystal in our DFT code, 2 runs (4 to 6 atoms): 4 s each on 16 vCPUs (AMD EPYC).", "HSE06 band edges of a bulk crystal in our DFT code, 2 runs (4 to 6 atoms): 7 to 8 s each on 16 vCPUs (AMD EPYC, Intel Xeon).", "r²SCAN+rVV10 relaxation of a slab in our DFT code, 3 runs (96 to 195 atoms): 60 to 804 s each on 16 vCPUs (AMD EPYC, Intel Xeon).", "r²SCAN+rVV10 single point of a slab in our DFT code, 3 runs (96 to 195 atoms): 17 to 131 s each on 16 vCPUs (AMD EPYC, Intel Xeon)."]}